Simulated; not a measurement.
{"formula": "K2Po(OH)6", "space_group": "R-3", "property": "band gap", "method": {"name": "HSE06, without phonons or spin–orbit coupling, but for the values that name the coupling", "program": "dft", "known_error": "We have no test against measurement on compounds of Po or At, and in our tests on 56 of Tl, Pb or Bi, HSE06 without spin–orbit coupling missed the measured gap by 0.5 eV on average, and was usually too wide."}, "notes": ["The change that spin–orbit coupling makes to the gap is from HSE06 made self-consistent with it.", "In our tests on 16 gaps under 4 eV, HSE06 with the coupling was 0.2 eV narrower than measured on average, and it can be 1 eV narrower in an ionic crystal.", "Coordinates of k are in the reciprocal axes of the conventional cell.", "The remaining notes are on the crystal's structure and ground state.", "Nearly all the compounds of Po from which the hull is built are copies of like elements' compounds, so a missing competing phase is likelier than usual."], "structure": {"cell": {"a": 6.764, "c": 12.911}, "sites": [["K", "6c", 0, 0, 0.2892], ["Po", "3a", 0, 0, 0], ["O", "18f", 0.0232, 0.4398, 0.7635], ["H", "18f", 0.0095, 0.4616, 0.1925]], "relaxed_in": "r²SCAN", "starting_structure": "a guess, made by putting other elements into another crystal's structure, with its cell estimated from like compounds, by learned potentials and a fit to DFT's volumes"}, "values": {"band_gap_eV": 4.35, "gap_type": "indirect", "valence_top_at": "zone-boundary point k = (0, 0, 1.5)", "conduction_bottom_at": "zone-boundary point k = (0.5, 0, 0.5)", "least_direct_gap_eV": 4.49, "least_direct_gap_at": "zone-boundary point k = (0, 0, 1.5)", "band_gap_with_spin_orbit_eV": 3.39, "least_direct_gap_with_spin_orbit_eV": 3.66}, "ground_state": {"method": "r²SCAN", "program": "dft", "energy_above_hull_meV_per_atom": 5, "band_gap_eV": 3.63, "band_gap_with_spin_orbit_eV": 2.73, "magnetic_order": "none"}, "run_times": {"this_property": ["HSE06 single point with band energies, 2 runs (15 atoms, bands at 2 k-points): 18 s (50 k-points) and 28 s (3×3×3 k-mesh) on 16 vCPUs (Intel Xeon).", "HSE06+SOC single point with band energies (15 atoms, 3×3×3 k-mesh, bands at 2 k-points): 1.7 min on 16 vCPUs (Intel Xeon).", "Together these used 40 vCPU-minutes."]}}